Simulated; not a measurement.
{"formula": "Fr2S2O7", "space_group": "P-1", "property": "orbital make-up of the electronic states", "method": {"name": "r²SCAN, with Löwdin's projections of the states", "program": "our DFT code", "known_error": "In our tests on 61 crystals, our DFT code and VASP agreed within 0.05 eV on a centre and 1 point on a share nine times in ten, but another choice of orbitals often changes a share by 10 to 60% of itself, and typically moves a centre by 0.1 eV, or by 0.3 for an early metal's d and 0.7 for a metal's p."}, "notes": ["Our DFT code projects the states on free atoms' orbitals, made orthogonal by Löwdin's method, and our own script averages over energy, so counts and shares are approximate.", "A shell's centre is the mean energy of the middle 80% of its filled states, over all its element's atoms, and its marks are the means around their 10% and 90% points. Its count includes its share of the bonds, so a formally empty shell has one too.", "Energies are from the valence-band top, and states are counted down to −12 eV. A shell may have gaps between its marks, so its centre is a mean and needn't be a level. Weight in a distant band can pull a mark far out, and the centre too.", "The shares of the highest filled and the lowest empty state are means over any states that are degenerate with them. Those within 0.3 eV can differ, since a flatter band nearby can outweigh that state.", "The values leave out spin–orbit coupling.", "The remaining notes are on the crystal's structure and ground state.", "Nearly all the compounds of Fr from which the hull is built are copies of like elements' compounds, so a missing competing phase is likelier than usual.", "The gap in r²SCAN is typically 20 to 30% too narrow, by our tests."], "caution": "Some of these results are doubtful; see the notes after them.", "structure": {"cell": {"a": 7.1, "b": 8.243, "c": 8.197, "alpha": 80.73, "beta": 85.76, "gamma": 71.8}, "sites": [["Fr", "2i", 0.1955, 0.3455, 0.321], ["Fr", "2i", 0.2526, 0.968, 0.8072], ["S", "2i", 0.2895, 0.8208, 0.3442], ["S", "2i", 0.3568, 0.391, 0.8175], ["O", "2i", 0.1295, 0.766, 0.4308], ["O", "2i", 0.3157, 0.5655, 0.8509], ["O", "2i", 0.2285, 0.9475, 0.1977], ["O", "2i", 0.2273, 0.3703, 0.6986], ["O", "2i", 0.4182, 0.8643, 0.4478], ["O", "2i", 0.3864, 0.2594, 0.962], ["O", "2i", 0.4223, 0.639, 0.2774]], "relaxed_in": "r²SCAN", "starting_structure": "a guess, made by putting other elements into another crystal's structure, with its cell estimated from like compounds, by learned potentials and a fit to DFT's volumes"}, "values": {"filled_shells": {"S 3p": {"electrons_per_atom": 1.3, "centre_eV": -6.04, "lower_mark_eV": -10.5, "upper_mark_eV": -3.3}, "O 2p": {"electrons_per_atom": 4.9, "centre_eV": -2.67, "lower_mark_eV": -6.5, "upper_mark_eV": -0.3}}, "shares_within_0.3_eV_of_the_valence_band_top_percent": {"O 2p": 99, "the rest": 1}, "shares_within_0.3_eV_of_the_conduction_band_bottom_percent": {"O 2p": 5, "S 3p": 1, "the rest": 94}, "shares_of_the_highest_filled_state_percent": {"O 2p": 99, "the rest": 1}, "shares_of_the_lowest_empty_state_percent": {"O 2p": 4, "S 3p": 1, "the rest": 95}}, "ground_state": {"method": "r²SCAN", "program": "our DFT code", "energy_above_hull_meV_per_atom": 0, "magnetic_order": "none"}, "notes_on_the_results": {"notes": ["What a shell has below the lowest energy that is counted, as in the 2s bands of N, O and F, is left out, so its count can be short. That limit may run through a band here, so the marks and centres of S 3p may depend on it.", "The rest of the states lies in shells that aren't named, such as most elements' outer s, or in no orbital, as between the atoms. At the conduction-band bottom it is so large that the named shells are a poor description. Most metals' empty p shells aren't projected on, so their neighbours' counts and shares take in part of that weight.", "The remaining notes are on the crystal's structure and ground state.", "The crystal's relaxation moved far from the starting structure."]}, "run_times": {"this_property": ["Our DFT code, r²SCAN single point with density of states (22 atoms, 48 k-points, 441-point k-mesh for the density of states): 1.8 min on 16 vCPUs (Intel Xeon)."]}}